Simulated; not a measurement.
{"material": "Im-3m Na(100) on Fm-3m MgO(100)", "family": "metals on semiconductors and insulators", "design": {"substrate": "MgO", "film": "Na", "fit": 1}, "method": "One abrupt interface between two stoichiometric slabs in vacuum, at 0 K, with the film strained to the substrate. Indices are on the axes of each space group's standard setting. Each crystal was relaxed beforehand in r²SCAN+rVV10 in VASP. The learned potential PET-MAD ranked its faces and endings, and with D3 chose the arrangement, and but for magnetic metals and some other magnets set the film's thinning and inner displacements and each slab's far face, which DFT holds as they are. r²SCAN+rVV10 in our DFT code (PAW, 480 eV, dipole correction) relaxed up to 6 Å on each side of the interface, and the same atoms of each slab alone, for up to three pairs of endings. The values are those of the pair with the highest work of separation less the cost of its two cuts, which is the potential's less what the bare slabs gain in DFT. Band edges are those of the unstrained bulk crystals in HSE06, plus any spin–orbit shift from r²SCAN in VASP, lined up by the atoms' potentials in each slab's middle, and followed to the interface along any field there.", "check_against_measurements": {"summary": "The barriers were compared with published measurements on 249 pairs, whatever face was measured and with a pair's two barriers related by its measured gap, and were 0.45 eV off for electrons and 0.53 for holes (root mean square), with the largest misses on wide gaps. Their differences between two substrates under one metal beat predicting none, though for electrons only narrowly without the gaps of over 5 eV, but those between two metals on one substrate didn't: they were 0.44 eV off against 0.38, though 70% of those measured at 0.2 eV or more had the right sign. The works were compared with those of 62 pairs, mostly from liquid drops on ceramics or glass and then raised by 28% (the median by which the solid metals' calculated surface energies exceed their liquids' measured surface tensions), and were 0.76 J/m² too high on average, most of all on nitrides, SiC and diamond, and their differences were worse than predicting none (1.04 against 0.54 J/m²). The dipole is unchecked. Where two metals' barriers were calculated to differ by 0.65 eV or more, the measured difference was typically a third of that, so a ranking of metals is the calculation's, and may not hold in real contacts. The 25 electron barriers that were calculated at 0.6 eV or less, with 1.5 eV or more for holes, were 0.5 eV too low on average. About a fifth of the library was added after this comparison: most of its magnets, ordered alloys and semimetals, every crystal of over 24 atoms, and those with Pr, Nd or a noble gas. Eleven electron barriers with those metals, seven of them Cr's, were then 0.77 eV off, or 0.43 without Cr on BN, which was 2.2 eV too low. Three more were stopped unfinished.", "properties": {"electron barrier": {"bar": "missed, with an error in a change of substrate of 0.63 eV, against a bar of 0.40 and 1.31 for predicting no change", "least_change_taken_as_resolved": "0.65 eV"}, "hole barrier": {"bar": "missed, with an error in a change of substrate of 0.80 eV, against a bar of 0.40 and 1.71 for predicting no change", "least_change_taken_as_resolved": "0.8 eV"}}, "failed": {"a barrier's change between two metals on one substrate": "an error of 0.44 eV, against a bar of 0.40 and 0.38 for predicting no change", "work of separation": "an error in a change of 1.04 J/m², against a bar of 0.45 and 0.54 for predicting no change"}}, "known_limit": "Against measurements of liquid metals on crystals with a gap, this method's works of separation did worse than predicting no change. They are those of ideal, clean faces, and can be many times the measured ones, above all on diamond, SiC and nitrides. Our DFT code often warns that a k-mesh, which is shifted off Γ, lacks the crystal's symmetry. For 107 bulk crystals with that warning, the HSE06 gaps were within 0.1 eV of VASP's. Its effect on the slabs is untested.", "warnings": ["Nothing tests how far the two crystals would react in time, or whether this interface could be grown. Other faces, endings or oxygen contents can give very different values."], "caution": "Some of these results are doubtful; see the notes after them.", "substrate": {"formula": "MgO", "space_group": "Fm-3m", "lattice_lengths_A": [4.185, 4.185, 4.185], "face": "(100)", "cells_in_the_ending": 1, "outer_planes_before_relaxing": "MgO, MgO at 2.1 Å", "on_the_relaxed_bare_face": "each element's outermost atom lies at a depth of 0.0 Å for O and 0.0 Å for Mg", "hse06_gap_eV": 6.69, "r2scan_rvv10_gap_without_spin_orbit_coupling_eV": 5.78, "spin_orbit_coupling_included": false, "bare_ionisation_energy_eV": 6.32, "bare_electron_affinity_eV": -0.37}, "film": {"formula": "Na", "space_group": "Im-3m", "lattice_lengths_A": [4.183, 4.183, 4.183], "face": "(100)", "cells_in_the_ending": 1, "outer_planes_before_relaxing": "Na, Na at 2.1 Å", "note": "The lattice lengths are the unstrained crystal's, and the bare levels the strained film's.", "bare_work_function_eV": 2.66}, "fit": "1 cell of Na(100) on 2 of MgO(100), with [010] along [001], in 17.5 Å² and 42 atoms; the film is strained by +0.0% and +0.0% in the plane and +0.5% along its normal", "values": {"electron_barrier_eV": 2.22, "hole_barrier_eV": 4.47, "work_of_separation_J_per_m2": 0.34, "shortest_distance_across_A": 2.56, "interface_dipole_eV": 0.81}, "standard_errors": {}, "definitions": {"electron_barrier_eV": "The substrate's conduction edge less the Fermi level.", "hole_barrier_eV": "The Fermi level less the substrate's valence edge.", "work_of_separation_J_per_m2": "The energy to part the interface into two relaxed slabs, with the film still strained.", "shortest_distance_across_A": "The shortest distance between an atom of the substrate and one of the film.", "interface_dipole_eV": "How far joining raises the film's levels against the substrate's, from where a common vacuum level puts them."}, "search": ["the learned potential PET-MAD, with D3's dispersion, relaxed 32 placings, and has a work of separation of 0.27 J/m² for this one", "MgO ends, before relaxing and in one cell of its face, in MgO, MgO at 2.1 Å"], "other_endings": [], "bonding": "shortest distance across 2.56 Å (Na–O, the film's atom first); contacts within 1.17 times their covalent radii and 0.7 Å of both atoms' shortest: Na–O 5.7 per nm² at 2.56 Å", "structure": {"cell_A": [[2.959, 2.959, 0.0], [-2.959, 2.959, 0.0], [0.0, 0.0, 43.2]], "symbols": "Mg O Mg O Mg O Mg O Mg O Mg O Mg O Mg O Mg O Mg O Mg O Mg O Mg O Mg O Mg O Mg O Mg O Mg O Na Na Na Na Na Na", "substrate_atoms": 36, "positions_from_the_learned_potential_A": [[2.96, 2.96, 6.66], [1.48, 1.48, 6.65], [1.48, 1.48, 8.75], [2.96, 2.96, 8.77], [2.96, 2.96, 10.84], [1.48, 1.48, 10.86], [1.48, 1.48, 12.94], [0.0, 2.96, 12.94], [0.0, 0.0, 15.04], [1.48, 1.48, 15.04], [1.48, 1.48, 17.13], [-0.0, 2.96, 17.13], [-2.96, 2.96, 19.22], [-1.48, 4.44, 19.22], [-1.48, 4.44, 21.31], [-2.96, 2.96, 21.32], [-2.95, 2.96, 23.41], [-1.48, 4.44, 23.41], [-0.0, 2.96, 6.66], [1.48, 4.44, 6.65], [1.48, 4.44, 8.75], [-0.0, 2.96, 8.77], [-0.0, 2.96, 10.84], [1.48, 4.44, 10.86], [-1.48, 1.48, 12.94], [-2.96, 2.96, 12.94], [-0.0, 2.96, 15.04], [-1.48, 1.48, 15.04], [1.48, 4.44, 17.13], [2.96, 2.96, 17.13], [0.0, 2.96, 19.22], [-1.48, 1.48, 19.22], [-1.48, 1.48, 21.31], [0.0, 2.96, 21.32], [0.0, 2.96, 23.41], [-1.47, 1.48, 23.49], [-1.45, 4.4, 36.55], [1.51, 4.39, 34.44], [-1.44, 4.41, 32.35], [-1.45, 1.47, 30.27], [-1.46, 4.43, 28.23], [-1.47, 1.48, 26.14]], "relaxed_positions_A": [[2.96, 2.96, 6.66], [1.48, 1.48, 6.65], [1.48, 1.48, 8.75], [2.96, 2.96, 8.77], [2.96, 2.96, 10.84], [1.48, 1.48, 10.86], [1.48, 1.48, 12.94], [0.0, 2.96, 12.94], [0.0, 0.0, 15.04], [1.48, 1.48, 15.04], [1.48, 1.48, 17.13], [0.0, 2.96, 17.13], [-2.96, 2.96, 19.23], [-1.48, 4.44, 19.23], [-1.48, 4.44, 21.33], [-2.96, 2.96, 21.33], [-2.96, 2.96, 23.42], [-1.48, 4.44, 23.4], [-0.0, 2.96, 6.66], [1.48, 4.44, 6.65], [1.48, 4.44, 8.75], [-0.0, 2.96, 8.77], [-0.0, 2.96, 10.84], [1.48, 4.44, 10.86], [-1.48, 1.48, 12.94], [-2.96, 2.96, 12.94], [0.0, 2.96, 15.04], [-1.48, 1.48, 15.04], [1.48, 4.44, 17.13], [2.96, 2.96, 17.13], [0.0, 2.96, 19.23], [-1.48, 1.48, 19.23], [-1.48, 1.48, 21.33], [0.0, 2.96, 21.33], [0.0, 2.96, 23.42], [-1.48, 1.48, 23.51], [-1.46, 4.41, 36.85], [1.5, 4.41, 34.73], [-1.45, 4.42, 32.65], [-1.46, 1.47, 30.36], [-1.47, 4.43, 28.12], [-1.47, 1.48, 26.08]], "largest_force_eV_per_A": 0.013}, "notes_on_the_results": {"warnings": ["In the joined cell, through much of the slab of Na, some distances between neighbours have changed by about 0.3 Å beyond any strain, so it may no longer have the structure that is named."]}, "run_times": ["structure search with the learned potential PET-MAD and D3 (42 atoms): 86 s on 16 vCPUs (Intel Xeon).", "r²SCAN+rVV10 potentials and edges of a bulk crystal in our DFT code (2 atoms): 6 s on 16 vCPUs (Intel Xeon).", "HSE06 band edges of a bulk crystal in our DFT code (2 atoms): 4 s on 16 vCPUs (AMD EPYC).", "r²SCAN+rVV10 relaxation of a slab in our DFT code, 3 runs (6 to 42 atoms): 27 to 57 s each on 16 vCPUs (AMD EPYC, Intel Xeon).", "r²SCAN+rVV10 single point of a slab in our DFT code (42 atoms): 255 s on 16 vCPUs (Intel Xeon).", "r²SCAN+rVV10 single point of a slab in our DFT code, 2 runs (6 to 36 atoms): 5 to 26 s each on 16 vCPUs (AMD EPYC, Intel Xeon)."]}